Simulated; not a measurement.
{"formula": "Zr3NbAl2", "space_group": "P-3m1", "property": "magnetic ground state among collinear orders", "method": {"name": "r²SCAN", "program": "dft", "known_error": "On metals with no moment on V to Ni or in an f shell in our tests, it told rightly whether a magnet has a net moment or is an antiferromagnet in 4 of 7, gave moments to 7 of 18 that have no magnetic order, and made weak magnets' moments several times too large. Its competing phases and elements may have used any of our builds. Put on one zero, their energies agreed within 0.13 meV per atom in nine of ten, but about one magnetic run in fifty ended in another state."}, "notes": ["The moments are spins alone, and a site's is that within a sphere whose radius is about 0.4 of its atom's shortest bond.", "A label such as Zr2 counts that element's sites, in the structure's order."], "caution": "Some of these results are doubtful; see the notes after them.", "structure": {"cell": {"a": 4.86, "c": 5.769}, "sites": [["Zr", "1a", 0, 0, 0], ["Zr", "2d", "1/3", "2/3", 0.2709], ["Nb", "1b", 0, 0, 0.5], ["Al", "2d", "1/3", "2/3", 0.7604]], "relaxed_in": "r²SCAN", "starting_structure": "a guess, made by putting other elements into another crystal's structure, and relaxing or resizing it with learned potentials"}, "values": {"magnetic_order": "antiferromagnetic", "kind_of_order_is_decided_in_this_method": true, "net_moment_μB_per_formula_unit": 0.0, "site_moments_μB": {"Zr2": [0.04, -0.04], "Nb": [0.35, -0.35]}, "list_of_orders": [{"order": "the ground state's order (spins opposed in all of the Nb–Nb pairs at 5.76 Å)", "energy_meV_per_magnetic_atom": -6.1}, {"order": "no moments", "energy_meV_per_magnetic_atom": 0}]}, "ground_state": {"method": "r²SCAN", "program": "dft", "energy_above_hull_meV_per_atom": 28}, "notes_on_the_results": {"notes": ["By their coarse meshes of k-points, the list's energies can be several meV off.", "Spins are parallel out to 4.86 Å, and opposed in all of the Nb–Nb pairs at 5.77 Å and in all at 7.54 Å. The spins form alternating (001) layers, 5.8 Å apart. Only some starts reach its moments, and DFT often gives such a metal moments that the real one lacks, so this one's may not be real.", "This is the lowest state found from six collinear starts. The list's distances and energies, per Nb, are from rougher runs with fewer k-points, on the structure relaxed from parallel spins. With the two compared states relaxed and with the full k-points, this state lies 7.5 meV per Nb below the state without moments."]}}